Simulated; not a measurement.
{"formula": "Sc6Te2S", "space_group": "C2/m", "property": "orbital make-up of the electronic states", "method": {"name": "r²SCAN, with Löwdin's projections of the states", "program": "our DFT code", "known_error": "In our tests on 61 crystals, our DFT code and VASP agreed within 0.05 eV on a centre and 1 point on a share nine times in ten, but another choice of orbitals often changes a share by 10 to 60% of itself, and typically moves a centre by 0.1 eV, or by 0.3 for an early metal's d and 0.7 for a metal's p."}, "notes": ["Our DFT code projects the states on free atoms' orbitals, made orthogonal by Löwdin's method, and our own script averages over energy, so counts and shares are approximate.", "A shell's centre is the mean energy of the middle 80% of its filled states, over all its element's atoms, and its marks are the means around their 10% and 90% points. Its count includes its share of the bonds, so a formally empty shell has one too.", "Energies are from the Fermi level, and states are counted down to −17 eV. A shell may have gaps between its marks, so its centre is a mean and needn't be a level. Weight in a distant band can pull a mark far out, and the centre too.", "Densities of states are of both spins, and are converged to about 5%, except beside narrow peaks and in dips. Those at the Fermi level are averaged over about 0.1 eV, so beside a steep edge they take in its tail.", "The rest of the states lies in shells that aren't named, such as most elements' outer s, or in no orbital, as between the atoms. Most metals' empty p shells aren't projected on, so their neighbours' counts and shares take in part of that weight.", "The d shell of Sc is wide enough to take in part of the neighbours' states, so its weight in the filled states and at the Fermi level can be too high.", "These states are calculated without spin–orbit coupling, which would split Te 5p."], "structure": {"cell": {"a": 11.464, "b": 3.805, "c": 9.116, "beta": 92.36}, "sites": [["Sc", "4i", 0.0506, 0, 0.2759], ["Sc", "4i", 0.3637, 0, 0.0516], ["Sc", "4i", 0.3646, 0, 0.4578], ["Te", "4i", 0.2486, 0, 0.7501], ["S", "2a", 0, 0, 0]], "relaxed_in": "r²SCAN", "starting_structure": "a guess, made by putting other elements into another crystal's structure, and relaxing or resizing it with learned potentials"}, "values": {"filled_shells": {"Sc 3d": {"electrons_per_atom": 2.0, "centre_eV": -1.59, "lower_mark_eV": -6.2, "upper_mark_eV": -0.2}, "Te 5s": {"electrons_per_atom": 1.7, "centre_eV": -12.86, "lower_mark_eV": -13.2, "upper_mark_eV": -11.5}, "Te 5p": {"electrons_per_atom": 4.5, "centre_eV": -4.65, "lower_mark_eV": -6.0, "upper_mark_eV": -3.1}, "S 3p": {"electrons_per_atom": 4.7, "centre_eV": -5.64, "lower_mark_eV": -6.5, "upper_mark_eV": -4.3}}, "states_at_the_fermi_level_per_eV_per_atom": 0.71, "mean_states_per_eV_per_atom_in_ranges_from_the_fermi_level": {"−1.5 to 0 eV": 0.78, "−0.3 to 0 eV": 0.89, "0 to 0.3 eV": 0.65, "0 to 1.5 eV": 0.86}, "shares_at_the_fermi_level_percent": {"Sc 3d": 86, "Te 5p": 2, "S 3p": 1, "the rest": 11}, "states_at_the_fermi_level_per_eV_per_atom_of_its_element": {"Sc 3d": 0.92, "Te 5s": 0.008, "Te 5p": 0.056, "S 3p": 0.042}}, "ground_state": {"method": "r²SCAN", "program": "our DFT code", "energy_above_hull_meV_per_atom": 2, "magnetic_order": "none"}, "notes_on_the_results": {"notes": ["Within 1.5 eV of the Fermi level the density of states, per eV and atom and averaged over about 0.1 eV, is highest (1.42) at +1.45 eV. Within 1.5 eV of the Fermi level it is lowest (0.35) at the lower end of that range."]}, "run_times": {"this_property": ["Our DFT code, r²SCAN single point with density of states (9 atoms, 400 k-points, 2,592-point k-mesh for the density of states): 53 s on 16 vCPUs (AMD EPYC)."]}}